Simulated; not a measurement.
{"formula": "La6MnSn2S14", "space_group": "P3", "property": "surface energy and band edges", "of": {"face": "(0 0 0 1)", "terminations": ["S, with 3 La at 1.14 Å beneath it as cut", "Sn, with 3 S at 1.00 Å beneath it as cut"]}, "method": {"name": "r²SCAN on a slab, with HSE06 for the band edges that are marked so", "program": "dft"}, "notes": ["The cut isn't flat, but goes round some atoms.", "The cut breaks 9.7 La–S (3.09 to 3.44 Å) and 2.2 Sn–S (2.35 Å) bonds per nm², for the two new faces together.", "The slab's two sides differ, so its energy and stress are their means, and any pair of numbers is in the order of the terminations.", "The slab is bare and stoichiometric. A learned potential (PET-OMat) chose its cut and starting positions, from which r²SCAN relaxed it, with its middle held.", "The values leave out spin–orbit coupling.", "The remaining notes are on the crystal's structure and ground state.", "r²SCAN can choose the wrong magnetic order, or give one to a crystal that really has none."], "caution": "Some of these results are doubtful; see the notes after them.", "structure": {"cell": {"a": 10.364, "c": 6.05}, "sites": [["La", "3d", 0.1338, 0.3559, 0], ["La", "3d", 0.3573, 0.2248, 0.4958], ["Mn", "1a", 0, 0, 0.7218], ["Sn", "1b", "1/3", "2/3", 0.578], ["Sn", "1c", "2/3", "1/3", 0.0703], ["S", "1b", "1/3", "2/3", 0.189], ["S", "1c", "2/3", "1/3", 0.6821], ["S", "3d", 0.0921, 0.2451, 0.4837], ["S", "3d", 0.092, 0.5755, 0.7423], ["S", "3d", 0.2443, 0.15, 0.9537], ["S", "3d", 0.5145, 0.0924, 0.236]], "relaxed_in": "r²SCAN", "starting_structure": "a guess, made by putting other elements into another crystal's structure, and relaxing or resizing it with learned potentials", "slab": {"atoms": 69, "thickness_A": 18.1, "surface_cell": {"a": 10.36, "b": 10.36, "gamma": 120.0}}}, "values": {"mean_surface_energy_J_per_m2": null, "ionisation_energy_eV": null, "electron_affinity_eV": null}, "ground_state": {"method": "r²SCAN", "program": "dft", "energy_above_hull_meV_per_atom": 0, "magnetic_order": "ferromagnetic", "kind_of_order_is_decided_in_this_method": false}, "notes_on_the_results": {"notes": ["The slab, or the cell that it's set against, may not have kept the crystal's state of spins and orbitals, since the slab has under a quarter of that cell's gap. So its figures are unreliable, and none is given as a value.", "The remaining notes are on the crystal's structure and ground state.", "The magnetic order is undecided, since the lowest states are too close to rank with confidence.", "The gap depends on the order: in r²SCAN and on the same k-points, another state, with opposed spins and no net moment, has a gap that is 0.14 eV wider.", "Without a U, the gap in r²SCAN of a compound with moments on an open d shell can be several times too narrow."], "on_the_method": {"known_error": "None applies, since it gives no value."}}, "run_times": {"this_property": ["The learned potential PET-OMat, first guess at the structure, which DFT may not use (23 atoms): 7 s on 4 vCPUs (AMD EPYC).", "The learned potential PET-OMat, screening and relaxations of candidate slabs, 5 runs: from 65 s (at most 96 atoms, 1 face) to 4.1 min (at most 96 atoms, 12 faces) on 16 vCPUs, summing to 11 min.", "r²SCAN single point, 20 runs (spin-polarised): from 23 s (23 atoms, 54 k-points) to 7.2 min (138 atoms, 4 k-points, cell with vacuum) on 16 vCPUs (AMD EPYC), summing to 50 min.", "r²SCAN single point, 4 runs (23 atoms, spin-polarised): from 26 s (16 k-points) to 61 s (24 k-points) on 4 vCPUs (AMD EPYC), summing to 3.1 min.", "r²SCAN single point, 8 runs (spin-polarised): from 4.7 min (46 atoms, 240 k-points) to 33 min (138 atoms, 30 k-points, cell with vacuum) on 32 vCPUs, summing to 1.9 h.", "r²SCAN relaxation in a fixed cell, 6 runs (spin-polarised, cell with vacuum): from 65 s (46 atoms, 6 k-points, 6 steps) to 4.9 min (92 atoms, 2 k-points, 11 steps) on 16 vCPUs (AMD EPYC), summing to 17 min.", "r²SCAN relaxation in a fixed cell (92 atoms, 12 k-points, spin-polarised, cell with vacuum, 6 steps): 7.0 min on 32 vCPUs (AMD EPYC).", "r²SCAN single point with band energies (69 atoms, 8 k-points, bands at 17 k-points, spin-polarised, cell with vacuum): 3.5 min on 16 vCPUs (AMD EPYC).", "r²SCAN single point with band energies (23 atoms, 16 k-points, bands at 1 k-point, spin-polarised): 27 s on 4 vCPUs (AMD EPYC).", "HSE06 single point with band energies (23 atoms, 16 k-points, bands at 2 k-points, spin-polarised): 2.6 min on 16 vCPUs (AMD EPYC).", "HSE06 single point, 2 runs (46 atoms, 4 k-points, spin-polarised, cell with vacuum): 2.3 to 4.9 min each on 16 vCPUs (AMD EPYC).", "r²SCAN relaxation in a fixed cell, unfinished (138 atoms, 12 k-points, spin-polarised, cell with vacuum): 12 h on 32 vCPUs (AMD EPYC).", "Together these used 462 vCPU-hours.", "These runs were for 7 cuts of its faces together."]}}